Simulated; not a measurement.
{"reaction": "CuI + SiF2 → Cu(SiF2I)", "what": "Insertion in the gas: SiF2 inserts into the Cu–I bond.", "about": "One reaction of two uncharged molecules in the gas. The first is a precursor for atomic layer or chemical vapour deposition, a fragment of one or the product of its earlier exchanges, and the other a co-reactant, etchant, by-product or radical that it may meet. Such reactions run where doses overlap, and are only analogues of those on a surface. The reaction was listed by rule, so the same pair may react faster in another way, and its molecules may never have been made. Each is taken as a monomer, though some, such as BH3 and many of Al's, dimerise. Formulas show which atoms are joined, and no multiple bonds.", "method": {"program": "PySCF 2.15.1, in Gaussian basis sets with density fitting. Elements beyond Kr have scalar-relativistic core potentials, and lighter ones no relativity.", "search": "The learned potential OrbMol-v2 searched each molecule's shapes, conformers and spins. It sought the path from random guesses with the bonds half made, and by drawing the free molecules together, and followed each saddle down on both sides. Isomers of one complex are taken to interconvert freely.", "structures": "The lowest few forms of each molecule and the lowest path's saddles were relaxed in ωB97X-D3(BJ), in def2-TZVP with def2-SVP on C and H. So were that path's intermediates, and the reactants' complex and the deepest one where the potential binds them by over 34 kJ/mol, in one whole spin. That functional also gave the harmonic vibrations (by finite differences), the dipoles, the Mayer bond orders and the Hirshfeld charges, whose free atoms are spherical, spin-restricted Hartree–Fock ones.", "energies": "Single points on those structures in def2-TZVPD, with no counterpoise correction. ωB97M-V is the main method, and each molecule has the spin that is lowest in it. Open shells are unrestricted, and so is a singlet saddle, pair's complex or molecule with a partly filled d shell, where ωB97X-D3(BJ) finds that lower. Those states were tested for stability only in that functional, from which the others start. The d⁰ molecules of Cr, Ru and Os were tested too, unless a doubt says otherwise, but are taken as open shells only where all four functionals prefer that by 8 kJ/mol or more, since exact exchange favours it. Other singlet molecules are restricted and untested. r²SCAN has no exact exchange, and usually puts barriers too low. Spin–orbit coupling is left out, but for the levels of free O, OH and halogen atoms, which are from separate first-order PBE0 runs in our DFT code.", "CCSD(T)": "On restricted Hartree–Fock orbitals with a frozen core, in def2-TZVPP, plus MP2's change on going to def2-QZVPP. It isn't extrapolated to a complete basis. Transition metals' outer s and p shells, and the d shells of Ga to Br and In to I, are correlated in these valence bases with no counterpoise correction, which overbinds their saddles and complexes (by up to 26 kJ/mol, or 39%, in a few tests in MP2).", "thermal_terms": "Ideal gases at 1 bar, of rigid rotors with unscaled harmonic vibrations, each in one conformer. The entropy of modes under about 100 cm⁻¹ is damped by Grimme's formula. All the methods share these terms.", "rates": "Transition-state theory from the free reactants over each saddle, with Eckart's tunnelling. That is in series with their meeting, as hard spheres 5 Å across, and with the products' parting, by detailed balance with such a meeting (or for a single product, with its falling apart at kT/h). They're forward rates, in the limit of high pressure, with any complex in a steady state. An error of 10 kJ/mol changes one eightfold at 300 °C. The shared entropies' error can be tenfold too, and isn't in the spread."}, "known_errors": ["Against measurements on small molecules, ωB97M-V missed three of our five marks. Its reaction enthalpies are off by 7 kJ/mol on average (8%) in 27 cases with no transition metal, which passed, and by 20 (24%) in 14 with one, which missed. Its 16 rates of abstraction are off threefold on average, which passed. Its 12 other rates are off twentyfold, and their changes between like cases by 106%, which missed. The worst are its only two of transition metals: Ti(NMe2)4 with NH3 is ten million times too slow, for no known reason, and Fe(CO)4 with H2, which changes spin, 20,000 times too fast. Its 20 activation energies are off by 7 kJ/mol (42%), which missed. In that order CCSD(T), which lacks that Ti case, is off by 6%, 16%, elevenfold, eightfold and 21%. Four more cases have no calculated rate. Nearly all the rates are of silanes and germanes, and none is of Mo, W, Ru, Rh or Ir, nor of an exchange between centres, a silylation, an addition to an oxo or a transfer of O.", "In 47 random cases with a rate, most of them small, a separate search from other random starts gave one over ten times higher in 1 (2%), by 300,000 times, and over ten times lower in 2.", "DFT refines only the potential's lowest saddle for a stage, unless that fails. "], "molecules": {"CuI": {"spin": "singlet", "reacting_bonds": ["Cu–I 2.37 Å, order 1.04"], "charges_e": ["Cu +0.36"], "dipole_D": 5.15, "symmetry_number": 1}, "SiF2": {"spin": "singlet", "dipole_D": 1.09, "symmetry_number": 2}, "Cu(SiF2I)": {"spin": "singlet", "reacting_bonds": ["Cu–Si 2.24 Å, order 1.04", "Si–I 2.44 Å, order 1.12"], "charges_e": ["Cu +0.31", "Si +0.21"], "dipole_D": 5.61, "symmetry_number": 1}}, "the_parted_bond_in_the_product": "Cu–I 3.87 Å, order 0.06", "reaction_enthalpy_at_298_K_kJ_mol": {"ωB97M-V": -102.0, "PW6B95-D3(BJ)": -114.6, "PBE0-D3(BJ)": -129.3, "r²SCAN-D4": -146.4, "CCSD(T)": -111.3, "range": "44.4 kJ/mol, 37% of their mean size", "signs": "agree"}, "of_which_zero_point_kJ_mol": 6.5, "reaction_entropy_at_298_K_J_mol_K": -147.1, "ωB97M-V_reaction_free_energy_at_1_bar_kJ_mol": {"100 °C": -46.8, "200 °C": -31.7, "300 °C": -16.8, "400 °C": -2.0}, "paths": [{"whole_spin": "singlet", "tries": 64, "path": "The lowest found. A lower one may exist.", "stages": [{"saddle_between": "an intermediate with both the old and the new bonds and the product, by descents in DFT", "imaginary_mode_cm-1": "78i", "enthalpy_over_the_free_reactants_at_298_K_kJ_mol": {"ωB97M-V": -76.0, "PW6B95-D3(BJ)": -90.8, "PBE0-D3(BJ)": -102.5, "r²SCAN-D4": -120.1, "CCSD(T)": -86.4, "range": "44.1 kJ/mol, 46% of their mean size", "signs": "agree"}, "of_which_zero_point_kJ_mol": 5.2, "entropy_at_298_K_J_mol_K": -158.3, "parting": ["Cu–I 2.87 Å, order 0.26"], "forming": ["Cu–Si 2.20 Å, order 0.99", "Si–I 2.56 Å, order 0.90"], "charge_on_the_first_reactants_atoms_e": 0.18, "structure_Å": "Cu 0.00 0.00 0.00; I -1.86 -1.54 -1.57; F -3.22 -0.10 1.13; Si -1.83 -0.84 0.89; F -1.97 -2.20 1.71"}], "lowest_complexes_found": [{"what": "the reactants' complex", "enthalpy_over_the_free_reactants_at_298_K_kJ_mol": {"ωB97M-V": -119.8, "PW6B95-D3(BJ)": -123.0, "PBE0-D3(BJ)": -135.7, "r²SCAN-D4": -171.2, "range": "51.4 kJ/mol, 37% of their mean size", "signs": "agree"}, "entropy_at_298_K_J_mol_K": -144.1, "parting": ["Cu–I 2.38 Å, order 1.08"], "forming": ["Cu–Si 2.19 Å, order 0.98", "Si–I 4.57 Å, order 0.08"], "charge_on_the_first_reactants_atoms_e": -0.15}]}], "rates": {"°C": [100, 200, 300, 400], "log10_rate_constant_cm3_per_molecule_and_s": {"ωB97M-V": [-9.5, -9.5, -9.4, -9.4], "PW6B95-D3(BJ)": [-9.5, -9.4, -9.4, -9.4], "PBE0-D3(BJ)": [-9.5, -9.4, -9.4, -9.4], "r²SCAN-D4": [-9.5, -9.4, -9.4, -9.4], "CCSD(T)": [-9.5, -9.4, -9.4, -9.4], "range": [0.0, 0.1, 0.0, 0.0]}, "ωB97M-V_log10_chance_per_collision": [0.0, 0.0, 0.0, 0.0], "ωB97M-V_limited_at_300_°C_by": "the reactants' meeting, so this is only a ceiling, and the need to line up can make the real rate far lower", "ωB97M-V_tunnelling_factor_at_the_highest_saddle": [1.0, 1.0, 1.0, 1.0]}, "doubts": ["A single product has to lose its energy in collisions, so at a reactor's low pressure the rate can be far lower, or the product may fall apart in another way.", "Some of these results are doubtful; see the notes after them."], "notes_on_the_results": {"doubts": ["In ωB97X-D3(BJ) Cu(SiF2I) has a singlet form at least 20 kJ/mol lower, in which one Si–I bond has parted, so it may not last.", "In DFT the singlet path stops at an intermediate, and the rest of the way wasn't followed, so a higher saddle may have been missed.", "Its highest saddle lies below the free reactants in electronic energy, where transition-state theory overstates the rate. No barrier was sought on the way into the complex before it."]}, "run_times": ["search over shapes, conformers and spins, with the learned potential OrbMol-v2, 3 runs (2 to 5 atoms): 10 to 16 s each on 4 vCPUs (AMD EPYC, Intel Xeon).", "ωB97X-D3(BJ) relaxations and vibrations, and single points in four functionals, in PySCF, 2 runs (2 to 5 atoms): 67 to 1,118 s each on 16 vCPUs (AMD EPYC).", "ωB97X-D3(BJ) relaxations and vibrations, and single points in four functionals, in PySCF (3 atoms): 40 s on 4 vCPUs (AMD EPYC).", "search for a reaction's path, with the learned potential OrbMol-v2 (5 atoms): 57 s on 16 vCPUs (Intel Xeon).", "ωB97X-D3(BJ) saddle search and vibrations, and single points in four functionals, in PySCF (5 atoms): 482 s on 8 vCPUs (AMD EPYC).", "ωB97X-D3(BJ) relaxation of a complex, its vibrations, and single points in four functionals, in PySCF (5 atoms): 166 s on 8 vCPUs (AMD EPYC).", "CCSD(T) in a triple-zeta basis, and MP2 in that and a quadruple-zeta one, in PySCF, 2 runs (5 atoms): 496 to 650 s each on 8 vCPUs (AMD EPYC).", "CCSD(T) in a triple-zeta basis, and MP2 in that and a quadruple-zeta one, in PySCF, 2 runs (2 to 3 atoms): 43 to 81 s each on 4 vCPUs (AMD EPYC)."]}